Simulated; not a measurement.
{"property": "local vibrational modes of a defect", "host": "silicon", "formula": "Si", "defect": "an interstitial B", "symbol": "B_i", "charge": "-1", "space_group_of_the_host": "Fd-3m", "series": ["Local modes of an interstitial atom in silicon", "Local modes of B_i in silicon, by charge", "Local modes of B_i(-1) across hosts"], "method": "Every value is calculated by DFT, and not measured, in the plane-wave PAW program VASP 6.6.1, and is in the meta-GGA r²SCAN unless it's under another method's name. The cell has 216 sites, on the lattice of r²SCAN in our DFT code, with one mean-value k-point, a cutoff of 500 eV and the PAW files B_GW and Si. Its charge has a uniform background, and its forces no correction for that. Each run began with a rough one in PBEsol, from neutral atoms, whose mismatch in charge can set off a BRMIX warning there. The form and spin that it starts from were the lowest at this charge in HSE06, in a search of many sites, shapes and spins in our DFT code, in which this charge is stable for some Fermi levels. That leaves out states whose carrier spreads into the host's bands. Such a search misses a lower form in about 4% of cases. r²SCAN relaxed that start, and moved the light atom (B#1) by ±0.02 Å along three axes. The other force constants began as the perfect supercell's in r²SCAN, with guessed springs for new bonds. Those that a local mode needs were then calculated, by further moves along it, until at least 95% of it lay along calculated moves. That analysis is by our own code. To compare methods, r²SCAN, the screened hybrid HSE06 and the GGAs PBEsol and RPBE were each set to relax the defect in a cell of 64 sites with one k-point, and to move it there along the highest of those modes, up to three (only the highest of a degenerate set), allowing for a small change in their shape. All keep that one lattice. Each method's own would change its values. There is no dispersion term, spin–orbit coupling, temperature or zero-point expansion of the lattice.", "lab_check": "For modes of heavier atoms, r²SCAN passed a check against 45 measured lines in semiconductors, with none in an oxide. It found no mode for one. Its harmonic values of the rest were 2.0% off on average and 9% at worst, and its changes between defects in one host were 8% off, with the right sign in 269 of the 270 that were over 3%. HSE06 was about 2% off, and PBEsol and RPBE 3 to 4% too low. Over both H and heavier atoms, 45 isotope shifts were 4.6% off. Most of the measured lines were read in abstracts, reviews and tables, and no mode in a gap of the host's bands was among them.", "known_error": "In four defects in silicon, a 2×2×2 k-mesh changed the local modes in this cell by at most 1.3%. But it changed the two of H beside Pt by 6% and 25%, and H beside Ag didn't converge on it, so a defect with a deep level and a soft bond can be much further off. Harder PAW files at 950 eV changed 115 defects' modes by 0.5% on average and 7% at most. Moving every atom changed three defects' by at most 0.2%. A mode near a band's edge can count as local in one cell and not in another, and one can be missed if it's weakly localised, above all in a gap, or if it lies mostly on a displaced neighbour. Under 1,000 cm⁻¹ HSE06's values, which come from its forces, are now and then rough. ", "definitions": "A local mode here lies outside the perfect crystal's phonon bands (over 1% above their top, or in a gap and 2.5% clear of them), and has at least 30% of its kinetic energy on the light atoms and their neighbours. The defect's other atoms may have modes of their own, which are given apart, and only where they were calculated and lie over 2% above the bands. The point group is that of the atoms within about 3 Å of the defect, to 0.05 Å. Modes that it makes degenerate are given as one, at their mean, since the cell's shape and its k-points can split them, and can lower the point group too. Wavenumbers are harmonic unless they're called anharmonic, and are for each element's commonest isotope. Whether a mode shows in infrared absorption or Raman scattering isn't calculated. A light atom's force constants and own wavenumbers are with every other atom held, along its three principal axes, and aren't lines of a spectrum. Its quartiles are those of the wavenumbers among which its kinetic energy along that axis is shared once all atoms move. Inside the host's bands these are rough, since they rest mostly on the perfect crystal's force constants, and are no sharp lines. A small v is a vacancy.", "notes": ["HSE06 has no value for a mode that may mix strongly with others in that method, or that it found unstable.", "PBEsol has no value for a mode that may mix strongly with others in that method, or that it found unstable.", "RPBE has no value for a mode that may mix strongly with others in that method, or that it found unstable."], "structure_in_r²SCAN": {"shape": "One Si lies between the sites, with 1 B at 1.94 Å and 6 Si at 2.30 to 2.86 Å. One B lies 0.68 Å from a 4-fold site of Si, with 4 Si at 1.94 to 2.11 Å. Those two atoms are 1.94 Å apart.", "point_group": "C1, but within 0.15 Å of Cs", "atoms_Å": {"B#1": "0.000 0.000 0.000", "Si#2": "-0.131 1.323 1.410", "Si#3": "1.542 -0.925 -0.874", "Si#4": "-1.017 1.483 -0.997", "Si#5": "-0.970 -1.041 1.553", "Si#6": "3.152 0.371 3.251", "Si#7": "1.954 1.986 2.124", "Si#8": "0.428 3.271 3.328"}, "largest_force_left_eV/Å": 0.009}, "electrons_in_r²SCAN": {"net_spin_μB": 0, "least_gap_within_one_spin_at_the_k_point_eV": 0.62, "energies_of_other_net_spins_above_it_unrelaxed_with_64_sites_and_one_k_point_eV": {"2 μB": 0.66}}, "top_of_the_host's_phonon_bands_in_r²SCAN": "519 cm⁻¹, from the force constants of a perfect cell of 216 sites.", "local_modes": [{"r²SCAN_wavenumber_cm⁻¹": 819, "degeneracy": 1, "lies": "58% above the host's phonon bands", "shares_of_its_kinetic_energy": {"B#1": 0.83, "Si#2": 0.09, "Si#3": 0.06}, "moves_for_a_longest_of_1": {"B#1": "-0.52 0.63 0.57", "Si#2": "-0.01 -0.15 -0.15", "Si#3": "0.13 -0.08 -0.08", "Si#4": "0.05 -0.04 0.02"}, "changes_of_bonds_with_those_moves": {"B#1–Si#2": -1.1, "B#1–Si#3": 1.12, "B#1–Si#4": -0.5, "B#1–Si#5": -0.39}, "direction_of_B#1's_move": "5° from a ⟨111⟩ direction", "isotopes_in_r²SCAN": [{"change": "¹⁰B in place of ¹¹B at B#1", "wavenumber_cm⁻¹": 853, "shift_cm⁻¹": 33.1}], "by_method_with_64_sites_and_one_k_point_cm⁻¹": {"r²SCAN": 831, "HSE06": 842, "PBEsol": 810, "RPBE": 813}, "methods'_range_as_%_of_their_mean": 3.9}, {"r²SCAN_wavenumber_cm⁻¹": 576, "degeneracy": 1, "lies": "11% above the host's phonon bands", "motion": "It mainly stretches Si#4–B#1.", "shares_of_its_kinetic_energy": {"B#1": 0.66, "Si#4": 0.14, "Si#5": 0.07, "Si#2": 0.06}, "moves_for_a_longest_of_1": {"B#1": "0.37 -0.46 0.80", "Si#2": "-0.05 -0.15 -0.08", "Si#3": "-0.08 0.07 -0.02", "Si#4": "-0.15 0.12 -0.21", "Si#5": "0.08 0.19 -0.04", "Si#7": "0.07 -0.06 0.00"}, "changes_of_bonds_with_those_moves": {"B#1–Si#2": -0.4, "B#1–Si#3": -0.23, "B#1–Si#4": 1.17, "B#1–Si#5": -0.81}, "direction_of_B#1's_move": "19° from a ⟨111⟩ direction", "isotopes_in_r²SCAN": [{"change": "¹⁰B in place of ¹¹B at B#1", "wavenumber_cm⁻¹": 595, "shift_cm⁻¹": 19.0}], "by_method_with_64_sites_and_one_k_point_cm⁻¹": {"r²SCAN": 593, "HSE06": 608, "PBEsol": 593, "RPBE": 594}, "methods'_range_as_%_of_their_mean": 2.5}, {"r²SCAN_wavenumber_cm⁻¹": 529, "degeneracy": 1, "lies": "2% above the host's phonon bands", "shares_of_its_kinetic_energy": {"Si#7": 0.33, "Si#2": 0.16, "B#1": 0.13, "Si#6": 0.09, "Si#8": 0.09, "Si#3": 0.05, "Si#4": 0.04}, "moves_for_a_longest_of_1": {"B#1": "0.73 0.60 -0.31", "Si#2": "-0.42 -0.31 -0.44", "Si#3": "-0.30 0.12 0.22", "Si#4": "0.10 -0.04 0.31", "Si#5": "-0.15 -0.12 -0.01", "Si#6": "-0.27 0.42 -0.16", "Si#7": "0.91 -0.38 0.07", "Si#8": "-0.16 0.39 0.29"}, "changes_of_bonds_with_those_moves": {"B#1–Si#2": -0.64, "B#1–Si#3": -0.81, "B#1–Si#4": -0.46, "B#1–Si#5": 0.98}, "isotopes_in_r²SCAN": [{"change": "¹⁰B in place of ¹¹B at B#1", "wavenumber_cm⁻¹": 535, "shift_cm⁻¹": 5.6}, {"change": "³⁰Si in place of ²⁸Si at Si#7", "wavenumber_cm⁻¹": 525, "shift_cm⁻¹": -4.5}], "note": "In a cell of 64 sites with one k-point it changed its shape, or by over 6%, so its value is less sure, and the methods aren't compared on it."}], "light_atoms_in_r²SCAN": [{"atom": "B#1", "neighbours_Å": {"Si#2": 1.938, "Si#3": 2.0, "Si#4": 2.056, "Si#5": 2.106}, "principal_axes": [{"axis": "-0.53 0.63 0.57", "force_constant_eV/Å²": 23.0, "own_wavenumber_cm⁻¹": 754, "quartiles_cm⁻¹": [820, 820, 820]}, {"axis": "0.35 -0.45 0.82", "force_constant_eV/Å²": 10.4, "own_wavenumber_cm⁻¹": 506, "quartiles_cm⁻¹": [410, 580, 580]}, {"axis": "0.77 0.63 0.01", "force_constant_eV/Å²": 7.3, "own_wavenumber_cm⁻¹": 425, "quartiles_cm⁻¹": [300, 460, 510]}]}], "bonds_by_method_with_64_sites_and_one_k_point_Å": {"mean from B#1 to Si#2 and Si#3": {"r²SCAN": 1.964, "HSE06": 1.961, "PBEsol": 1.978, "RPBE": 1.978}}, "host_crystal": {"primitive_cell_Å": ["0.0000 2.7221 -2.7221", "-2.7221 -2.7221 0.0000", "0.0000 2.7221 2.7221"], "supercell_matrices": {"216 sites": [[-3, -6, -3], [-3, 0, 3], [-3, 0, -3]], "64 sites": [[-2, -4, -2], [-2, 0, 2], [-2, 0, -2]]}}, "run_times": ["r²SCAN relaxation, force constants and local modes, in VASP, in the main cell (217 atoms): 4,764 s on 32 vCPUs (AMD EPYC).", "r²SCAN relaxation and displacements, in VASP, in the small cell (65 atoms): 326 s on 16 vCPUs (AMD EPYC).", "HSE06 relaxation and displacements, in VASP, in the small cell (65 atoms): 616 s on 16 vCPUs (AMD EPYC).", "PBEsol relaxation and displacements, in VASP, in the small cell (65 atoms): 116 s on 16 vCPUs (AMD EPYC).", "RPBE relaxation and displacements, in VASP, in the small cell (65 atoms): 125 s on 16 vCPUs (Intel Xeon).", "r²SCAN single point at another spin, in VASP, in the small cell (65 atoms): 53 s on 16 vCPUs (AMD EPYC)."]}